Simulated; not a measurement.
{"reaction": "Rh(CH2CHCH2)(CO) + N2H4 → Rh(CH2CHCH2)(NH2)2(CO)", "what": "Oxidative addition in the gas: the metal inserts into the N–NH2 bond of N2H4.", "abbreviations": {"CH2CHCH2": "allyl"}, "about": "One reaction of two uncharged molecules in the gas. The first is a precursor for atomic layer or chemical vapour deposition, a fragment of one or the product of its earlier exchanges, and the other a co-reactant, etchant, by-product or radical that it may meet. Such reactions run where doses overlap, and are only analogues of those on a surface. The reaction was listed by rule, so the same pair may react faster in another way, and its molecules may never have been made. Each is taken as a monomer, though some, such as BH3 and many of Al's, dimerise. Formulas show which atoms are joined, and no multiple bonds.", "method": {"program": "PySCF 2.15.1, in Gaussian basis sets with density fitting. Elements beyond Kr have scalar-relativistic core potentials, and lighter ones no relativity.", "search": "The learned potential OrbMol-v2 searched each molecule's shapes, conformers and spins. It sought the path from random guesses with the bonds half made, and by drawing the free molecules together, and followed each saddle down on both sides. Isomers of one complex are taken to interconvert freely.", "structures": "The lowest few forms of each molecule and the lowest path's saddles were relaxed in ωB97X-D3(BJ), in def2-TZVP with def2-SVP on C and H. So were that path's intermediates, and the reactants' complex and the deepest one where the potential binds them by over 34 kJ/mol, in one whole spin. That functional also gave the harmonic vibrations (by finite differences), the dipoles, the Mayer bond orders and the Hirshfeld charges, whose free atoms are spherical, spin-restricted Hartree–Fock ones.", "energies": "Single points on those structures in def2-TZVPD, with no counterpoise correction. ωB97M-V is the main method, and each molecule has the spin that is lowest in it. Open shells are unrestricted, and so is a singlet saddle, pair's complex or molecule with a partly filled d shell, where ωB97X-D3(BJ) finds that lower. Those states were tested for stability only in that functional, from which the others start. The d⁰ molecules of Cr, Ru and Os were tested too, unless a doubt says otherwise, but are taken as open shells only where all four functionals prefer that by 8 kJ/mol or more, since exact exchange favours it. Other singlet molecules are restricted and untested. r²SCAN has no exact exchange, and usually puts barriers too low. Spin–orbit coupling is left out, but for the levels of free O, OH and halogen atoms, which are from separate first-order PBE0 runs in our DFT code.", "CCSD(T)": "On restricted Hartree–Fock orbitals with a frozen core, in def2-TZVPP, plus MP2's change on going to def2-QZVPP. It isn't extrapolated to a complete basis. Transition metals' outer s and p shells, and the d shells of Ga to Br and In to I, are correlated in these valence bases with no counterpoise correction, which overbinds their saddles and complexes (by up to 26 kJ/mol, or 39%, in a few tests in MP2).", "thermal_terms": "Ideal gases at 1 bar, of rigid rotors with unscaled harmonic vibrations, each in one conformer. The entropy of modes under about 100 cm⁻¹ is damped by Grimme's formula. All the methods share these terms.", "rates": "Transition-state theory from the free reactants over each saddle, with Eckart's tunnelling. That is in series with their meeting, as hard spheres 5 Å across, and with the products' parting, by detailed balance with such a meeting (or for a single product, with its falling apart at kT/h). They're forward rates, in the limit of high pressure, with any complex in a steady state. An error of 10 kJ/mol changes one eightfold at 300 °C. The shared entropies' error can be tenfold too, and isn't in the spread."}, "known_errors": ["Against measurements on small molecules, ωB97M-V missed three of our five marks. Its reaction enthalpies are off by 7 kJ/mol on average (8%) in 27 cases with no transition metal, which passed, and by 20 (24%) in 14 with one, which missed. Its 16 rates of abstraction are off threefold on average, which passed. Its 12 other rates are off twentyfold, and their changes between like cases by 106%, which missed. The worst are its only two of transition metals: Ti(NMe2)4 with NH3 is ten million times too slow, for no known reason, and Fe(CO)4 with H2, which changes spin, 20,000 times too fast. Its 20 activation energies are off by 7 kJ/mol (42%), which missed. In that order CCSD(T), which lacks that Ti case, is off by 6%, 16%, elevenfold, eightfold and 21%. Four more cases have no calculated rate. Nearly all the rates are of silanes and germanes, and none is of Mo, W, Ru, Rh or Ir, nor of an exchange between centres, a silylation, an addition to an oxo or a transfer of O.", "In 47 random cases with a rate, most of them small, a separate search from other random starts gave one over ten times higher in 1 (2%), by 300,000 times, and over ten times lower in 2.", "DFT refines only the potential's lowest saddle for a stage, unless that fails. "], "molecules": {"Rh(CH2CHCH2)(CO)": {"spin": "singlet", "charges_e": ["Rh +0.19"], "dipole_D": 1.87, "symmetry_number": 1}, "N2H4": {"spin": "singlet", "reacting_bonds": ["N–N 1.42 Å, order 1.08"], "charges_e": ["N -0.23"], "dipole_D": 2.04, "symmetry_number": 2}, "Rh(CH2CHCH2)(NH2)2(CO)": {"spin": "singlet", "reacting_bonds": ["Rh–N 2.04 Å, order 0.77", "Rh–N 1.90 Å, order 0.97"], "charges_e": ["Rh +0.40"], "dipole_D": 1.91, "symmetry_number": 1}}, "the_parted_bond_in_the_product": "N–N 2.70 Å, order 0.02", "reaction_enthalpy_at_298_K_kJ_mol": {"ωB97M-V": -97.3, "PW6B95-D3(BJ)": -96.3, "PBE0-D3(BJ)": -99.8, "r²SCAN-D4": -146.6, "CCSD(T)": -129.1, "range": "50.3 kJ/mol, 44% of their mean size", "signs": "agree"}, "of_which_zero_point_kJ_mol": 1.6, "reaction_entropy_at_298_K_J_mol_K": -177.7, "ωB97M-V_reaction_free_energy_at_1_bar_kJ_mol": {"100 °C": -30.8, "200 °C": -13.3, "300 °C": 4.0, "400 °C": 20.9}, "paths": [{"whole_spin": "singlet", "tries": 300, "path": "The lowest found. A lower one may exist.", "stages": [{"imaginary_mode_cm-1": "871i", "enthalpy_over_the_free_reactants_at_298_K_kJ_mol": {"ωB97M-V": 73.2, "PW6B95-D3(BJ)": 66.3, "PBE0-D3(BJ)": 60.1, "r²SCAN-D4": 10.4, "CCSD(T)": 36.4, "range": "62.8 kJ/mol, 127% of their mean size", "signs": "agree"}, "of_which_zero_point_kJ_mol": -4.0, "entropy_at_298_K_J_mol_K": -173.3, "parting": ["N–N 1.97 Å, order 0.58"], "forming": ["Rh–N 2.28 Å, order 0.44", "Rh–N 2.01 Å, order 0.60"], "charge_on_the_first_reactants_atoms_e": 0.02, "spin_on_them": 0.4, "structure_Å": "Rh 0.00 0.00 0.00; C -1.52 -1.50 0.18; H -0.97 -2.41 0.45; H -2.42 -1.31 0.76; C -1.45 -1.02 -1.15; H -2.24 -0.37 -1.55; C -0.21 -1.12 -1.83; H 0.40 -2.03 -1.69; H -0.10 -0.64 -2.81; C -0.42 0.85 1.64; O -0.74 1.33 2.63; N 2.07 -0.85 0.45; H 2.66 -0.47 1.18; H 2.69 -1.16 -0.29; N 1.75 0.90 -0.40; H 2.26 1.51 0.22; H 2.26 0.76 -1.26"}], "lowest_complexes_found": [{"what": "the reactants' complex", "enthalpy_over_the_free_reactants_at_298_K_kJ_mol": {"ωB97M-V": -119.1, "PW6B95-D3(BJ)": -112.0, "PBE0-D3(BJ)": -121.3, "r²SCAN-D4": -130.5, "range": "18.5 kJ/mol, 15% of their mean size", "signs": "agree"}, "entropy_at_298_K_J_mol_K": -162.1, "parting": ["N–N 1.43 Å, order 1.07"], "forming": ["Rh–N 2.16 Å, order 0.36", "Rh–N 3.05 Å, order 0.00"], "charge_on_the_first_reactants_atoms_e": -0.19}]}], "rates": {"°C": [100, 200, 300, 400], "log10_rate_constant_cm3_per_molecule_and_s": {"ωB97M-V": [-25.5, -23.2, -21.6, -20.5], "PW6B95-D3(BJ)": [-24.5, -22.4, -21.0, -19.9], "PBE0-D3(BJ)": [-23.7, -21.8, -20.4, -19.5], "r²SCAN-D4": [-16.7, -16.3, -15.9, -15.6], "CCSD(T)": [-20.3, -19.1, -18.3, -17.6], "range": [8.8, 6.9, 5.7, 4.9]}, "ωB97M-V_log10_chance_per_collision": [-16.1, -13.9, -12.4, -11.2], "ωB97M-V_limited_at_300_°C_by": "a saddle", "ωB97M-V_tunnelling_factor_at_the_highest_saddle": [1.7, 1.4, 1.2, 1.2]}, "doubts": ["A single product has to lose its energy in collisions, so at a reactor's low pressure the rate can be far lower, or the product may fall apart in another way.", "Some of these results are doubtful; see the notes after them."], "notes_on_the_results": {"doubts": ["In ωB97X-D3(BJ) Rh(CH2CHCH2)(NH2)2(CO) has a singlet form at least 129 kJ/mol lower, in which a new C–N bond has formed, so it may not last.", "The singlet saddle mixes spins (⟨S²⟩ is 0.26 in ωB97M-V, for 0), so one determinant describes it poorly, and nothing was projected out."]}, "run_times": ["search over shapes, conformers and spins, with the learned potential OrbMol-v2, 3 runs (6 to 17 atoms): 16 to 168 s each on 4 vCPUs (AMD EPYC, Intel Xeon).", "ωB97X-D3(BJ) relaxations and vibrations, and single points in four functionals, in PySCF, 2 runs (11 to 17 atoms): 436 to 3,229 s each on 8 vCPUs (AMD EPYC).", "ωB97X-D3(BJ) relaxations and vibrations, and single points in four functionals, in PySCF (6 atoms): 35 s on 4 vCPUs (AMD EPYC).", "search for a reaction's path, with the learned potential OrbMol-v2, 3 runs (17 atoms): 480 to 843 s each on 16 vCPUs (AMD EPYC).", "ωB97X-D3(BJ) saddle search and vibrations, and single points in four functionals, in PySCF (17 atoms): 3,113 s on 8 vCPUs (AMD EPYC).", "ωB97X-D3(BJ) relaxation of a complex, its vibrations, and single points in four functionals, in PySCF (17 atoms): 1,755 s on 8 vCPUs (Intel Xeon).", "CCSD(T) in a triple-zeta basis, and MP2 in that and a quadruple-zeta one, in PySCF, 2 runs (17 atoms): 2,586 to 9,355 s each on 32 vCPUs (AMD EPYC).", "CCSD(T) in a triple-zeta basis, and MP2 in that and a quadruple-zeta one, in PySCF (11 atoms): 1,303 s on 16 vCPUs (AMD EPYC).", "CCSD(T) in a triple-zeta basis, and MP2 in that and a quadruple-zeta one, in PySCF (6 atoms): 22 s on 4 vCPUs (AMD EPYC)."]}